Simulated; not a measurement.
{"formula": "BaSiB2Se6", "space_group": "P1", "property": "dielectric response", "method": {"name": "r²SCAN perturbation theory, at 0 K", "program": "dft", "known_error": "In our tests against measurements, in r²SCAN, electronic permittivities of main-group and closed-shell compounds were typically 4% too high (65 crystals), and static ones under 20 were 4% off (85, mostly measured at room temperature)."}, "notes": ["The indices and the reflectance, at normal incidence, hold well below the gap and above the vibrations, and the polarisability is by Clausius and Mossotti's relation. A single permittivity is a mean over directions, and the single index and the reflectance follow from the mean electronic permittivity. The principal indices are listed lowest first, and the birefringence is their spread.", "Tensors have x along a and y in the plane of a and b, and a Born tensor is that of the atom at its site's listed position, with a row for each direction of the field. An element's sites are numbered in the structure's order.", "The listed frequencies are harmonic, at Γ and transverse, with each degenerate set given once. Stability away from Γ wasn't calculated.", "The static permittivity is for a cell that keeps its shape, so it leaves out any part from a piezoelectric strain.", "The remaining notes are on the crystal's structure and ground state.", "The gap in r²SCAN is typically 20 to 30% too narrow, by our tests."], "caution": "Some of these results are doubtful; see the notes after them.", "values": {"static_permittivity": 11.0, "electronic_permittivity": 6.35, "ionic_permittivity": 4.68, "refractive_index": 2.52, "principal_refractive_indices": [2.48, 2.5, 2.576], "birefringence": 0.096, "reflectance_below_the_gap": 0.186, "electronic_polarisability_Å3_per_formula_unit": 34.9, "static_permittivity_tensor": [[10.2, 0.2, 0.9], [0.2, 11.1, 0.3], [0.9, 0.3, 11.8]], "electronic_permittivity_tensor": [[6.24, 0.06, 0.18], [0.06, 6.26, 0.06], [0.18, 0.06, 6.53]], "born_charges_e": [{"site": "Ba", "mean": 3.05, "tensor": [[2.99, 0.04, 0.1], [0.11, 3.06, 0.09], [0.01, 0.18, 3.11]]}, {"site": "Si", "mean": 2.56, "tensor": [[2.28, -0.03, -0.19], [-0.39, 2.52, -0.68], [0.46, 0.38, 2.89]]}, {"site": "B1", "mean": 1.7, "tensor": [[1.47, -0.4, -0.25], [0.41, 1.96, 0.39], [0.09, -0.13, 1.67]]}, {"site": "B2", "mean": 1.64, "tensor": [[1.75, 0.34, 0.4], [-0.03, 1.57, 0.03], [-0.36, -0.38, 1.61]]}, {"site": "Se1", "mean": -1.47, "tensor": [[-1.21, 0.28, -0.01], [0.26, -1.87, 0.33], [-0.12, 0.24, -1.33]]}, {"site": "Se2", "mean": -1.41, "tensor": [[-1.71, 0.16, 0.11], [0.1, -1.35, -0.12], [0.14, 0.01, -1.18]]}, {"site": "Se3", "mean": -1.55, "tensor": [[-1.34, -0.06, -0.08], [-0.27, -1.85, -0.25], [-0.3, -0.41, -1.45]]}, {"site": "Se4", "mean": -1.52, "tensor": [[-1.57, -0.15, 0.29], [-0.01, -1.28, 0.34], [0.28, 0.23, -1.7]]}, {"site": "Se5", "mean": -1.52, "tensor": [[-1.1, -0.11, -0.06], [-0.02, -1.5, 0.04], [-0.1, -0.1, -1.96]]}, {"site": "Se6", "mean": -1.5, "tensor": [[-1.56, -0.07, -0.32], [-0.16, -1.28, -0.15], [-0.1, -0.02, -1.66]]}], "infrared_active_frequencies_cm-1": [60, 67, 70, 100, 101, 108, 113, 114, 133, 157, 161, 164, 177, 185, 192, 226, 233, 236, 388, 410, 422, 513, 517, 545, 566, 594, 625], "permittivity_that_each_adds": [0.94, 1.44, 0.77, 0.11, 0.08, 0.14, 0.04, 0.07, 0.01, 0.05, 0.06, 0.02, 0.01, 0.01, 0.01, 0.02, 0.0, 0.0, 0.19, 0.15, 0.16, 0.02, 0.13, 0.04, 0.1, 0.07, 0.03], "other_optical_frequencies_cm-1": [], "highest_polar_longitudinal_frequency_cm-1": 630}, "structure": {"cell": {"a": 6.141, "b": 6.246, "c": 6.328, "alpha": 102.12, "beta": 98.9, "gamma": 100.71}, "sites": [["Ba", "1a", 0, 0, 0], ["Si", "1a", 0.4552, 0.2033, 0.5976], ["B", "1a", 0.1884, 0.609, 0.4348], ["B", "1a", 0.6118, 0.468, 0.195], ["Se", "1a", 0.1268, 0.3177, 0.5481], ["Se", "1a", 0.3087, 0.5653, 0.1497], ["Se", "1a", 0.3971, 0.8675, 0.696], ["Se", "1a", 0.5681, 0.1563, 0.2666], ["Se", "1a", 0.7277, 0.4254, 0.895], ["Se", "1a", 0.8834, 0.7137, 0.3986]], "relaxed_in": "r²SCAN", "starting_structure": "a guess, made by putting other elements into another crystal's structure, and relaxing or resizing it with learned potentials"}, "ground_state": {"method": "r²SCAN", "program": "dft", "energy_above_hull_meV_per_atom": 10, "magnetic_order": "none"}, "notes_on_the_results": {"notes": ["The k-mesh may be coarse for the vibrations. It wasn't refined further, since a small error in their forces would change the static permittivity by under 4%.", "Of the 4.68 that the ions add to the mean permittivity, 1.44 comes from the vibration at 67 cm⁻¹ (kinetic energy 76% Ba and 22% Se), 0.94 from that at 60 cm⁻¹ (69% Ba and 28% Se) and 0.77 from that at 70 cm⁻¹ (68% Ba and 29% Se). The polar vibrations' mean frequency, weighted by what each adds and taken over inverse squares, is 77 cm⁻¹.", "The lowest optical vibration's kinetic energy is 69% Ba and 28% Se, and the highest one's 95% B."]}, "run_times": {"this_property": ["r²SCAN DFPT Γ-point phonons, permittivity and Born charges with their ground state (10 atoms, 96 k-points, further k-points of its own for the field's response): 90 s on 16 vCPUs (Intel Xeon)."]}}